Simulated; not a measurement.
{"formula": "AuAsSe", "space_group": "P2_1/c", "property": "effective masses", "method": {"name": "r²SCAN+rVV10 without spin–orbit coupling or phonons, as the bare bands' conductivity masses, averaged over each edge's carriers at 300 K", "program": "The DFT code and BoltzTraP2 26.3.1"}, "notes": ["A carrier's mass is the harmonic mean over directions.", "The distance to the next band is the least at one k-point, among the states within 0.1 eV of the edge.", "Coordinates of k are in the reciprocal axes of the conventional cell.", "The remaining notes are on the crystal's structure and ground state.", "The crystal lies 21 meV per atom above another structure of this formula, one from our own calculations in space group Pbca."], "caution": "Some of these results are doubtful; see the notes after them.", "structure": {"cell": {"a": 5.953, "b": 8.196, "c": 5.944, "beta": 99.18}, "sites": [["Au", "4e", 0.2458, 0.0046, 0.2429], ["As", "4e", 0.3613, 0.1008, 0.6404], ["Se", "4e", 0.1704, 0.6044, 0.3292]], "relaxed_in": "r²SCAN+rVV10", "starting_structure": "a guess, made by putting other elements into another crystal's structure, and relaxing or resizing it with learned potentials"}, "values": {"electron_mass_mₑ": 0.2, "electron_masses_by_direction_mₑ": {"at 2° from [101]": 0.11, "at 2° from [10−1]": 0.27, "along b": 0.44}, "electron_mass_within_layers_mₑ": 0.15, "electron_density_of_states_mass_mₑ": 0.35, "effective_density_of_conduction_states_at_300_K_per_cm3": 5.3e+18, "conduction_bottom_at": "near k = (0.35, 0, 0.32)", "distance_to_the_next_conduction_band_eV": 0.5, "hole_mass_mₑ": 0.54, "hole_masses_by_direction_mₑ": {"at 3° from [10−1]": 0.31, "along b": 0.64, "at 3° from [101]": 1.2}, "hole_mass_within_layers_mₑ": 0.49, "hole_density_of_states_mass_mₑ": 1.1, "effective_density_of_valence_states_at_300_K_per_cm3": 2.9e+19, "valence_top_at": "near k = (0.33, 0, −0.31)", "distance_to_the_next_valence_band_eV": 0.05}, "ground_state": {"method": "r²SCAN+rVV10", "program": "dft", "energy_above_hull_meV_per_atom": 21, "magnetic_order": "none"}, "notes_on_the_results": {"notes": ["The gap of these bands, 0.13 eV, is well under HSE06's with spin–orbit coupling, 0.40, so a light band's mass is probably too light.", "The remaining notes are on the crystal's structure and ground state.", "In r²SCAN+rVV10, a gap as narrow as this crystal's is often half the real one, or less."], "on_the_method": {"known_error": "These bands' gap is far from HSE06's, which our tests don't cover, and a light band's mass can then be off by a factor of two or more."}}, "run_times": {"this_property": ["r²SCAN+rVV10 single point with band energies, 6 runs (12 atoms, 90 k-points): from 11 s (bands at 63 k-points) to 23 s (bands at 320 k-points) on 16 vCPUs (AMD EPYC), summing to 1.8 min.", "r²SCAN+rVV10 single point with band energies (12 atoms, 90 k-points, bands at 2 k-points): 17 s on 4 vCPUs (AMD EPYC).", "BoltzTraP2, band interpolation and Boltzmann transport (12 atoms, 3 bands, 677 irreducible k-points): 31 s on 4 vCPUs (AMD EPYC).", "Together these used 32 vCPU-minutes."]}}